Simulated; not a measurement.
{"material": "P2/c InTaO₄(010) on P6₃mc ZnO(10-10)", "family": "junctions of semiconductors and insulators", "design": {"substrate": "ZnO", "film": "InTaO4", "fit": 1}, "method": "One abrupt interface between two stoichiometric slabs in vacuum, at 0 K, with the film strained to the substrate. Indices are on the axes of each space group's standard setting. Each crystal was relaxed beforehand in r²SCAN+rVV10 in VASP. The learned potential PET-MAD ranked its faces and endings, and with D3 chose the arrangement, and but for magnetic metals and some other magnets set the film's thinning and inner displacements and each slab's far face, which DFT holds as they are. r²SCAN+rVV10 in our DFT code (PAW, 480 eV, dipole correction) relaxed up to 6 Å on each side of the interface, and the same atoms of each slab alone, for up to three pairs of endings. The values are those of the pair with the highest work of separation less the cost of its two cuts, which is the potential's less what the bare slabs gain in DFT. Band edges are those of the unstrained bulk crystals in HSE06, plus any spin–orbit shift from r²SCAN in VASP, lined up by the atoms' potentials in each slab's middle, and followed to the interface along any field there.", "check_against_measurements": {"summary": "The valence offsets were compared with published measurements on 103 pairs, whatever face was measured, and the conduction offsets on 40, many of them derived from measured gaps. They were 0.91 and 0.93 eV off (root mean square). Half of the valence offsets were within 0.38 eV, but 19 missed by over 1 eV, and the worst by 3.9 eV. Sorted afterwards, those with a face that is said to be made neutral by a partly filled plane, or with a warning of a field, did no better than predicting no change, and those with a gap of over 6 eV were about 1.2 eV off. The work and the dipole are unchecked. About a fifth of the library was added after this comparison: most of its magnets, ordered alloys and semimetals, every crystal of over 24 atoms, and those with Pr, Nd or a noble gas.", "properties": {"valence offset": {"bar": "missed, with a mean error in a change of 0.92 eV, against a bar of 0.35 and 1.76 for predicting no change", "least_change_taken_as_resolved": "0.95 eV"}, "conduction offset": {"bar": "missed, with a mean error in a change of 0.70 eV, against a bar of 0.35 and 1.42 for predicting no change", "least_change_taken_as_resolved": "0.95 eV"}}}, "warnings": ["Nothing tests how far the two crystals would react in time, or whether this interface could be grown. Other faces, endings or oxygen contents can give very different values."], "substrate": {"formula": "ZnO", "space_group": "P6_3mc", "lattice_lengths_A": [3.232, 3.232, 5.202], "face": "(10-10)", "cells_in_the_ending": 1, "outer_planes_before_relaxing": "ZnO, ZnO at 0.9 Å, ZnO at 2.8 Å", "on_the_relaxed_bare_face": "each element's outermost atom lies at a depth of 0.0 Å for O and 0.3 Å for Zn", "hse06_gap_eV": 2.52, "r2scan_rvv10_gap_without_spin_orbit_coupling_eV": 1.19, "spin_orbit_coupling_included": true, "bare_ionisation_energy_eV": 7.08, "bare_electron_affinity_eV": 4.55}, "film": {"formula": "InTaO4", "space_group": "P2/c", "lattice_lengths_A": [4.837, 5.782, 5.162], "face": "(010)", "cells_in_the_ending": 1, "outer_planes_before_relaxing": "O₂, In at 0.3 Å, Ta at 1.2 Å, O₂ at 1.6 Å", "on_the_relaxed_bare_face": "each element's outermost atom lies at a depth of 0.0 Å for O, 0.5 Å for In and 1.1 Å for Ta", "note": "The lattice lengths are the unstrained crystal's, and the bare levels the strained film's.", "hse06_gap_eV": 5.36, "r2scan_rvv10_gap_without_spin_orbit_coupling_eV": 4.31, "spin_orbit_coupling_included": true, "bare_ionisation_energy_eV": 7.97, "bare_electron_affinity_eV": 2.61}, "fit": "2 cells of InTaO₄(010) on 3 of ZnO(10-10), with [001] along [0001], in 50.4 Å² and 192 atoms; the film is strained by +1.7% and −0.7% in the plane and −0.3% along its normal", "values": {"valence_offset_eV": -1.26, "conduction_offset_eV": 1.57, "work_of_separation_J_per_m2": 1.93, "shortest_distance_across_A": 1.97, "interface_dipole_eV": -0.37, "alignment": "straddling (type I), with the lower conduction edge in ZnO and the higher valence edge in ZnO"}, "standard_errors": {}, "definitions": {"valence_offset_eV": "The film's valence edge less the substrate's.", "conduction_offset_eV": "The film's conduction edge less the substrate's.", "work_of_separation_J_per_m2": "The energy to part the interface into two relaxed slabs, with the film still strained.", "shortest_distance_across_A": "The shortest distance between an atom of the substrate and one of the film.", "interface_dipole_eV": "How far joining raises the film's levels against the substrate's, from where a common vacuum level puts them."}, "search": ["the learned potential PET-MAD, with D3's dispersion, relaxed 32 placings, and has a work of separation of 1.90 J/m² for this one", "ZnO ends, before relaxing and in one cell of its face, in ZnO, ZnO at 0.9 Å, ZnO at 2.8 Å", "InTaO₄ ends, before relaxing and in one cell of its face, in O₂, In at 0.3 Å, Ta at 1.2 Å, O₂ at 1.6 Å"], "other_endings": [], "bonding": "shortest distance across 1.97 Å (O–Zn, the film's atom first); contacts within 1.17 times their covalent radii and 0.7 Å of both atoms' shortest: O–Zn 7.9 per nm² at 1.97–2.17 Å, In–O 5.9 per nm² at 2.11–2.31 Å", "structure": {"cell_A": [[0.0, 5.202, 0.0], [-9.696, 0.0, 0.0], [0.0, 0.0, 57.6]], "symbols": "Zn O Zn O Zn O Zn O Zn O Zn O Zn O Zn O Zn O Zn O Zn O Zn O Zn O Zn O Zn O Zn O Zn O Zn O Zn O Zn O Zn O Zn O Zn O Zn O Zn O Zn O Zn O Zn O Zn O Zn O Zn O Zn O Zn O Zn O Zn O Zn O Zn O Zn O Zn O Zn O Zn O Zn O Zn O Zn O Zn O Zn O Zn O Zn O O O In Ta O O O O Ta In O O O O In Ta O O O O Ta In O O O O In Ta O O O O Ta In O O O O In Ta O O O O Ta In O O O O In Ta O O O O Ta In O O O O In Ta O O O O Ta In O O O O In Ta O O O O Ta In O O O O In Ta O O O O Ta In O O", "substrate_atoms": 96, "positions_from_the_learned_potential_A": [[-4.86, 5.03, 7.23], [-4.85, 3.22, 6.91], [-3.23, 2.61, 7.71], [-3.24, 0.64, 7.84], [-3.23, 5.19, 9.74], [-3.23, 3.23, 9.67], [-4.85, 2.62, 10.59], [-4.85, 0.64, 10.62], [-4.85, 0.0, 12.47], [-4.85, 3.23, 12.47], [-3.23, 2.6, 13.4], [-3.23, 0.63, 13.4], [-3.23, 0.0, 15.27], [-3.23, 3.23, 15.27], [-4.85, 2.6, 16.2], [-4.85, 0.63, 16.2], [-4.85, 0.0, 18.07], [-4.85, 3.23, 18.07], [-3.23, 2.6, 19.0], [-3.23, 0.63, 19.0], [-3.23, 0.0, 20.87], [-3.23, 3.23, 20.87], [-4.85, 2.6, 21.8], [-4.85, 0.63, 21.8], [-4.84, 0.03, 23.72], [-4.84, 3.25, 23.66], [-6.43, 2.57, 24.59], [-6.46, 0.59, 24.68], [-3.13, 0.16, 26.61], [-3.23, 3.38, 26.5], [-4.83, 2.75, 27.53], [-4.88, 0.69, 27.41], [-1.62, 5.03, 7.23], [-1.62, 3.22, 6.91], [-0.0, 2.61, 7.71], [-0.01, 0.64, 7.84], [-0.0, 5.19, 9.74], [-0.0, 3.23, 9.67], [-1.62, 2.62, 10.59], [-1.62, 0.64, 10.62], [-1.62, 0.0, 12.47], [-1.62, 3.23, 12.47], [-0.0, 2.6, 13.4], [-0.0, 0.63, 13.4], [-0.0, 0.0, 15.27], [-0.0, 3.23, 15.27], [-1.62, 2.6, 16.2], [-1.62, 0.63, 16.2], [-1.62, 0.0, 18.07], [-1.62, 3.23, 18.07], [-0.0, 2.6, 19.0], [-0.0, 0.63, 19.0], [-0.0, 0.0, 20.87], [-0.0, 3.23, 20.87], [-1.62, 2.6, 21.8], [-1.62, 0.63, 21.8], [-1.69, 0.02, 23.66], [-1.66, 3.25, 23.65], [-3.25, 2.67, 24.66], [-3.23, 0.69, 24.68], [-0.03, 5.18, 26.25], [-9.65, 3.22, 26.31], [-1.57, 2.75, 27.32], [-1.41, 0.81, 27.42], [-8.09, 5.03, 7.23], [-8.08, 3.22, 6.91], [-6.47, 2.61, 7.71], [-6.47, 0.64, 7.84], [-6.47, 5.19, 9.74], [-6.47, 3.23, 9.67], [-8.08, 2.62, 10.59], [-8.08, 0.64, 10.62], [-8.08, 0.0, 12.47], [-8.08, 3.23, 12.47], [-6.46, 2.6, 13.4], [-6.46, 0.63, 13.4], [-6.46, 0.0, 15.27], [-6.46, 3.23, 15.27], [-8.08, 2.6, 16.2], [-8.08, 0.63, 16.2], [-8.08, 0.0, 18.07], [-8.08, 3.23, 18.07], [-6.46, 2.6, 19.0], [-6.46, 0.63, 19.0], [-6.46, 0.0, 20.87], [-6.46, 3.23, 20.87], [-8.08, 2.6, 21.8], [-8.08, 0.63, 21.8], [-8.02, 5.19, 23.65], [-8.03, 3.22, 23.65], [-0.0, 2.6, 24.47], [-0.0, 0.64, 24.45], [-6.51, 5.13, 26.58], [-6.46, 3.15, 26.45], [-8.1, 2.45, 27.21], [-8.23, 0.45, 27.41], [-1.17, 1.46, 50.69], [-3.5, 4.68, 50.69], [-9.61, 3.07, 50.19], [-2.34, 0.47, 49.59], [-1.28, 4.09, 49.07], [-3.39, 2.06, 49.07], [-3.37, 4.69, 47.93], [-1.29, 1.45, 47.92], [-2.33, 3.07, 47.48], [-9.6, 0.47, 46.67], [-3.58, 2.28, 46.31], [-1.08, 3.86, 46.32], [-1.07, 1.25, 44.95], [-3.59, 4.89, 44.95], [-9.6, 3.07, 44.63], [-2.33, 0.47, 43.77], [-1.29, 4.03, 43.35], [-3.37, 2.11, 43.35], [-3.37, 4.71, 42.18], [-1.29, 1.43, 42.17], [-2.33, 3.07, 41.76], [-9.6, 0.47, 40.9], [-3.59, 2.29, 40.57], [-1.08, 3.86, 40.57], [-1.07, 1.25, 39.19], [-3.59, 4.89, 39.19], [-9.6, 3.07, 38.87], [-2.33, 0.47, 38.01], [-1.29, 4.03, 37.59], [-3.37, 2.11, 37.59], [-3.37, 4.71, 36.42], [-1.29, 1.43, 36.41], [-2.33, 3.07, 35.99], [-9.6, 0.47, 35.13], [-3.59, 2.29, 34.81], [-1.08, 3.86, 34.81], [-1.06, 1.24, 33.43], [-3.58, 4.87, 33.44], [-9.6, 3.07, 33.14], [-2.31, 0.44, 32.26], [-1.29, 3.99, 31.85], [-3.36, 2.07, 31.89], [-3.36, 4.68, 30.67], [-1.28, 1.35, 30.61], [-2.32, 3.01, 30.3], [-9.64, 0.43, 29.17], [-3.59, 2.26, 29.16], [-1.17, 3.78, 29.02], [-6.02, 1.46, 50.69], [-8.35, 4.68, 50.69], [-4.76, 3.07, 50.19], [-7.19, 0.47, 49.59], [-6.12, 4.09, 49.07], [-8.24, 2.06, 49.07], [-8.22, 4.69, 47.93], [-6.14, 1.45, 47.92], [-7.18, 3.07, 47.48], [-4.75, 0.47, 46.67], [-8.43, 2.28, 46.31], [-5.92, 3.86, 46.32], [-5.92, 1.25, 44.95], [-8.44, 4.89, 44.95], [-4.76, 3.07, 44.63], [-7.18, 0.47, 43.77], [-6.14, 4.03, 43.35], [-8.22, 2.11, 43.35], [-8.22, 4.71, 42.18], [-6.14, 1.43, 42.17], [-7.18, 3.07, 41.76], [-4.76, 0.47, 40.9], [-8.44, 2.29, 40.57], [-5.92, 3.86, 40.57], [-5.92, 1.25, 39.19], [-8.44, 4.89, 39.19], [-4.76, 3.07, 38.87], [-7.18, 0.47, 38.01], [-6.14, 4.03, 37.59], [-8.22, 2.11, 37.59], [-8.22, 4.71, 36.42], [-6.14, 1.43, 36.41], [-7.18, 3.07, 35.99], [-4.76, 0.47, 35.13], [-8.44, 2.29, 34.81], [-5.92, 3.86, 34.81], [-5.93, 1.26, 33.42], [-8.45, 4.89, 33.42], [-4.76, 3.07, 33.12], [-7.2, 0.5, 32.24], [-6.14, 4.07, 31.85], [-8.2, 2.16, 31.88], [-8.24, 4.8, 30.59], [-6.17, 1.44, 30.64], [-7.21, 3.13, 30.28], [-4.78, 0.41, 29.5], [-8.48, 2.38, 29.14], [-5.92, 3.8, 29.08]], "relaxed_positions_A": [[-4.86, 5.03, 7.23], [-4.85, 3.22, 6.91], [-3.23, 2.61, 7.71], [-3.24, 0.64, 7.84], [-3.23, 5.19, 9.74], [-3.23, 3.23, 9.67], [-4.85, 2.62, 10.59], [-4.85, 0.64, 10.62], [-4.85, 0.0, 12.47], [-4.85, 3.23, 12.47], [-3.23, 2.6, 13.4], [-3.23, 0.63, 13.4], [-3.23, 0.0, 15.27], [-3.23, 3.23, 15.27], [-4.85, 2.6, 16.2], [-4.85, 0.63, 16.2], [-4.85, 0.0, 18.07], [-4.85, 3.23, 18.07], [-3.23, 2.6, 19.0], [-3.23, 0.63, 19.0], [-3.23, 0.0, 20.87], [-3.23, 3.23, 20.87], [-4.85, 2.6, 21.8], [-4.85, 0.63, 21.8], [-4.84, 0.03, 23.71], [-4.84, 3.25, 23.66], [-6.43, 2.56, 24.59], [-6.46, 0.59, 24.68], [-3.13, 0.16, 26.6], [-3.23, 3.38, 26.5], [-4.83, 2.75, 27.53], [-4.88, 0.69, 27.41], [-1.62, 5.03, 7.23], [-1.62, 3.22, 6.91], [-0.0, 2.61, 7.71], [-0.01, 0.64, 7.84], [-0.0, 5.19, 9.74], [-0.0, 3.23, 9.67], [-1.62, 2.62, 10.59], [-1.62, 0.64, 10.62], [-1.62, 0.0, 12.47], [-1.62, 3.23, 12.47], [0.0, 2.6, 13.4], [0.0, 0.63, 13.4], [0.0, 0.0, 15.27], [0.0, 3.23, 15.27], [-1.62, 2.6, 16.2], [-1.62, 0.63, 16.2], [-1.62, 0.0, 18.07], [-1.62, 3.23, 18.07], [0.0, 2.6, 19.0], [0.0, 0.63, 19.0], [0.0, 0.0, 20.87], [0.0, 3.23, 20.87], [-1.62, 2.6, 21.8], [-1.62, 0.63, 21.8], [-1.69, 0.02, 23.65], [-1.66, 3.25, 23.65], [-3.25, 2.67, 24.66], [-3.23, 0.68, 24.68], [-0.03, 5.18, 26.24], [-9.66, 3.22, 26.3], [-1.56, 2.75, 27.32], [-1.41, 0.8, 27.43], [-8.09, 5.03, 7.23], [-8.08, 3.22, 6.91], [-6.47, 2.61, 7.71], [-6.47, 0.64, 7.84], [-6.47, 5.19, 9.74], [-6.47, 3.23, 9.67], [-8.08, 2.62, 10.59], [-8.08, 0.64, 10.62], [-8.08, 0.0, 12.47], [-8.08, 3.23, 12.47], [-6.46, 2.6, 13.4], [-6.46, 0.63, 13.4], [-6.46, 0.0, 15.27], [-6.46, 3.23, 15.27], [-8.08, 2.6, 16.2], [-8.08, 0.63, 16.2], [-8.08, 0.0, 18.07], [-8.08, 3.23, 18.07], [-6.46, 2.6, 19.0], [-6.46, 0.63, 19.0], [-6.46, 0.0, 20.87], [-6.46, 3.23, 20.87], [-8.08, 2.6, 21.8], [-8.08, 0.63, 21.8], [-8.02, 5.19, 23.65], [-8.03, 3.22, 23.65], [-0.0, 2.6, 24.46], [-0.0, 0.64, 24.44], [-6.51, 5.12, 26.58], [-6.46, 3.15, 26.45], [-8.1, 2.44, 27.2], [-8.24, 0.44, 27.4], [-1.17, 1.45, 50.71], [-3.51, 4.68, 50.71], [-9.61, 3.06, 50.21], [-2.34, 0.46, 49.61], [-1.28, 4.08, 49.09], [-3.39, 2.05, 49.09], [-3.37, 4.69, 47.94], [-1.29, 1.45, 47.94], [-2.33, 3.07, 47.49], [-9.61, 0.47, 46.69], [-3.59, 2.28, 46.33], [-1.08, 3.86, 46.33], [-1.07, 1.25, 44.97], [-3.59, 4.88, 44.97], [-9.61, 3.07, 44.65], [-2.34, 0.47, 43.79], [-1.29, 4.03, 43.37], [-3.38, 2.1, 43.37], [-3.38, 4.71, 42.2], [-1.29, 1.43, 42.19], [-2.33, 3.07, 41.78], [-9.61, 0.47, 40.91], [-3.59, 2.28, 40.59], [-1.08, 3.85, 40.59], [-1.07, 1.25, 39.2], [-3.59, 4.88, 39.21], [-9.61, 3.07, 38.89], [-2.34, 0.47, 38.02], [-1.29, 4.03, 37.61], [-3.38, 2.1, 37.61], [-3.38, 4.71, 36.43], [-1.29, 1.43, 36.43], [-2.33, 3.07, 36.01], [-9.61, 0.47, 35.15], [-3.59, 2.28, 34.83], [-1.08, 3.85, 34.83], [-1.07, 1.24, 33.44], [-3.58, 4.86, 33.45], [-9.61, 3.07, 33.15], [-2.31, 0.43, 32.27], [-1.29, 3.98, 31.86], [-3.36, 2.06, 31.9], [-3.37, 4.68, 30.68], [-1.28, 1.34, 30.62], [-2.32, 3.0, 30.31], [-9.64, 0.43, 29.17], [-3.6, 2.25, 29.16], [-1.17, 3.77, 29.03], [-6.02, 1.45, 50.71], [-8.35, 4.68, 50.71], [-4.76, 3.06, 50.21], [-7.19, 0.46, 49.61], [-6.13, 4.08, 49.09], [-8.24, 2.05, 49.09], [-8.22, 4.69, 47.94], [-6.14, 1.45, 47.94], [-7.18, 3.07, 47.49], [-4.76, 0.47, 46.69], [-8.44, 2.28, 46.33], [-5.93, 3.86, 46.33], [-5.92, 1.25, 44.97], [-8.44, 4.88, 44.97], [-4.76, 3.07, 44.65], [-7.18, 0.47, 43.79], [-6.14, 4.03, 43.37], [-8.22, 2.1, 43.37], [-8.23, 4.71, 42.2], [-6.14, 1.43, 42.19], [-7.18, 3.07, 41.78], [-4.76, 0.47, 40.91], [-8.44, 2.28, 40.59], [-5.93, 3.85, 40.59], [-5.92, 1.25, 39.2], [-8.44, 4.88, 39.21], [-4.76, 3.07, 38.89], [-7.18, 0.47, 38.02], [-6.14, 4.03, 37.61], [-8.22, 2.1, 37.61], [-8.23, 4.71, 36.43], [-6.14, 1.43, 36.43], [-7.18, 3.07, 36.01], [-4.76, 0.47, 35.15], [-8.44, 2.28, 34.83], [-5.93, 3.85, 34.83], [-5.93, 1.26, 33.44], [-8.44, 4.89, 33.43], [-4.77, 3.07, 33.13], [-7.21, 0.5, 32.25], [-6.15, 4.07, 31.86], [-8.2, 2.16, 31.88], [-8.24, 4.79, 30.6], [-6.17, 1.44, 30.65], [-7.21, 3.12, 30.29], [-4.78, 0.41, 29.5], [-8.48, 2.38, 29.14], [-5.92, 3.8, 29.08]], "largest_force_eV_per_A": 0.052}, "run_times": ["structure search with the learned potential PET-MAD and D3 (192 atoms): 413 s on 16 vCPUs (AMD EPYC).", "r²SCAN+rVV10 potentials and edges of a bulk crystal in our DFT code, 2 runs (4 to 12 atoms): 4 to 5 s each on 16 vCPUs (AMD EPYC).", "HSE06 band edges of a bulk crystal in our DFT code, 2 runs (4 to 12 atoms): 8 to 13 s each on 16 vCPUs (AMD EPYC, Intel Xeon).", "r²SCAN+rVV10 relaxation of a slab in our DFT code, 3 runs (96 to 192 atoms): 47 to 447 s each on 16 vCPUs (AMD EPYC, Intel Xeon).", "r²SCAN+rVV10 single point of a slab in our DFT code, 3 runs (96 to 192 atoms): 45 to 243 s each on 16 vCPUs (AMD EPYC)."]}